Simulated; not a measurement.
{"what": "One Ar atom of 50 eV hits Si₀.₅Ge₀.₅(100)-(2×1), with one Cl on each dimer atom, at 30° from the normal, as an ion from a plasma would", "aimed_at": "point 2 of an evenly scattered sequence, travelling at 36° from the x axis", "series": "Other records change one of the energy, the projectile, the angle, the aim and the surface.", "method": "Born–Oppenheimer dynamics on r²SCAN forces from plane-wave PAW DFT in VASP, at a cutoff of 400 eV, with the PAW files Si_GW, Ge_d, H_GW, Cl_h and Ar_GW, the Γ point, Gaussian smearing of 0.08 eV and no dipole correction. Our script moved the atoms by velocity Verlet, with a varying time step. The slab was relaxed in r²SCAN, to forces of 0.04 eV/Å, and starts at rest, with no thermal or zero-point motion. The Ar arrives as a neutral atom with 50 eV far from the surface, and stands for an ion that has been neutralised on its way in. The atoms at the slab's back are on weak springs, with friction and a mass of at least 16 daltons, so that they take up the shock as a deep solid would. Atoms over 6.3 Å to the side of the first contact have a weaker friction, which takes up what would have spread sideways, unless the projectile has touched them or they're off their sites. Spin-polarised states are tried as atoms come loose. They're also tried every 70 steps while a bond is broken. From 258 fs on, up to 32 more trials come every four steps while a recoil of B, C, N, O, S, Se, Mo or W that has been torn from its bonds has no moment, or has come back with a high spin (when a lower one is tried), and up to 20 of them every ten steps while a bond is broken and there's no spin. A torn recoil counts as loose. If a trial's state is lower, and the atom or group that gains the moment is loose, that gets the difference back as motion, having been pulled back by too high a state. Otherwise the difference is lost. Whatever comes clear of the slab is taken out of the cell, and its energy is corrected for the rest of its way by calculating it and the slab apart. The run ends 60 fs after the last atom had 1 eV or was on its way out, or at a limit of time or steps. It goes on for up to 510 fs after the hardest collision while a halogen, or a projectile heavier than He, is driven in and most of the energy is potential, since it may then rebound. If a bond has changed, an atom other than H is over 2 Å from its place, or the slab has gained or lost an atom, it's then relaxed with its back held, which is a sudden quench.", "surface": "The slab was cut from the bulk crystal, with 7 atomic layers and an H-capped back. The lowest 2 layers and their H are held. The alloy is one random arrangement, with each layer half Ge and every dimer Si–Ge, whereas Ge gathers at a real face. For this impact it was repeated sideways, to 2 times the area. The cell is Ge₅₆Si₅₆Cl₁₆H₃₂, over 245 Å², and 11.2 Å thick. Here only 64 atoms count as its back, and the rest are free.", "known_errors": "This is one trajectory, and no yield or mean. The first collision changes smoothly with the aim and the energy, but what leaves and what damage stays can change wholly with a shift of a few tenths of an Å, as a real surface's vibrations would bring. The surface is undamaged, where one under a plasma is soon disordered. The electrons stay in their ground state, so an ion's neutralisation energy and any heating of the electrons are left out. Along the part of its path that lies no more than 1 Å outside the slab, Lindhard and Scharff's formula puts the projectile's loss to them at 5.0 eV (10% of its energy), which is only a rough guide for so slow an atom. The usual cells' sizes and frictions were tested with the learned potential NEP89 and a ZBL repulsion, on 780 impacts of Ar at 25 to 75 eV on 13 surfaces, against cells of about 800 to 1,500 atoms, which for the amorphous ones were wider but no deeper. The projectile's fate was the same in 97%, and the energy that it kept differed by a mean 0.4% of the impact's. Where either cell lost an atom off its top, both lost as many in about 70%. The counts of broken bonds differed by 28% of their mean. This sort of impact hasn't been checked against measurements.", "depths": "Depths count down from the host's top, which is the highest atom of its own elements in the slab at rest, outside any loose molecule, and are negative above that. Bonds are judged by distance.", "first_atoms_near_the_line_of_flight_in_r²SCAN": [{"atom": "Cl", "depth_Å": -1.9, "off_the_line_by_Å": 1.98, "bonded_to": "1 Si", "its_shortest_bond_Å": 2.05, "Bader_charge_e": -0.73}, {"atom": "Ge", "depth_Å": 2.53, "off_the_line_by_Å": 1.4, "bonded_to": "2 Ge and 2 Si", "its_shortest_bond_Å": 2.4, "Bader_charge_e": -0.17}, {"atom": "Si", "depth_Å": 3.93, "off_the_line_by_Å": 0.5, "bonded_to": "3 Ge and 1 Si", "its_shortest_bond_Å": 2.37, "Bader_charge_e": 0.27}, {"atom": "Ge", "depth_Å": 5.39, "off_the_line_by_Å": 1.84, "bonded_to": "1 Ge and 3 Si", "its_shortest_bond_Å": 2.37, "Bader_charge_e": -0.33}], "outcome_in_r²SCAN": "The Ar is still trapped at the end, and once relaxed lies 2.7 Å beneath the host's top, 3.12 Å from the nearest Ge. Nothing leaves within 576 fs. Once relaxed, atoms of the slab that have moved by over 1 Å: 3 Ge, 3 Si and 1 Cl (the deepest began 4.0 Å beneath the host's top). The furthest move is 4.71 Å. Bonds between its remaining atoms that are broken: 5 Si–Si, 3 Ge–Ge and 3 Ge–Si. New ones: 9 Ge–Si, 3 Si–Si and 1 Ge–Cl (2.31 to 2.84 Å).", "the_trajectory_in_r²SCAN": {"fs": 576, "steps": 261, "the_projectile's_greatest_depth_Å": 4.58, "its_closest_approaches_Å": {"Cl": 2.09, "Ge": 2.23, "Si": 1.44}, "falls_to_a_lower_electronic_state": ["0.21 eV at 249 fs", "0.03 eV at 408 fs", "0.03 eV at 552 fs"], "greatest_kinetic_energy_of_one_of_the_slab's_atoms_eV": {"Si": {"in_the_trajectory": 19.53, "from_a_head-on_collision_of_two_free_atoms": 48.48}, "Ge": {"in_the_trajectory": 2.98, "from_a_head-on_collision_of_two_free_atoms": 45.79}, "Cl": {"in_the_trajectory": 1.17, "from_a_head-on_collision_of_two_free_atoms": 49.82}}, "where_the_energy_is_at_the_end_eV": {"the_motion_of_all_that_left": 0.0, "the_motion_of_all_that_stayed": 7.22, "potential_energy": 21.71, "taken_up_by_friction": 21.03, "lost_in_changes_of_electronic_state": 0.28, "lost_by_the_total's_error": -0.24}, "some_steps": {"columns": ["fs", "the projectile's depth, Å", "its kinetic energy, eV", "its nearest atom, Å", "the slab's kinetic energy, eV", "the potential energy, eV"], "rows": [[0.8, -5.2, 50.02, "Cl 3.69", 0.0, -0.02], [5.0, -4.63, 49.99, "Cl 3.16", 0.0, 0.02], [9.2, -4.07, 49.65, "Cl 2.68", 0.0, 0.38], [13.4, -3.51, 48.28, "Cl 2.31", 0.03, 1.74], [17.7, -2.96, 45.85, "Cl 2.11", 0.25, 3.96], [22.1, -2.42, 44.69, "Cl 2.15", 0.89, 4.49], [26.5, -1.9, 45.74, "Cl 2.39", 1.54, 2.79], [30.9, -1.39, 46.87, "Cl 2.66", 1.79, 1.41], [57.6, 1.54, 39.78, "Si 2.10", 2.02, 8.37], [64.8, 2.16, 19.74, "Si 1.44", 7.09, 23.48], [102.5, 3.99, 5.63, "Ge 2.33", 20.7, 22.52], [285.4, 3.42, 0.07, "Si 2.52", 12.0, 25.55], [537.4, 2.61, 0.3, "Ge 3.12", 7.77, 21.64]]}}, "the_hardest_collision": {"about": "The step with the greatest force on the projectile, before anything had left. Its potential energy counts from the slab at rest and the projectile far away, and is a single point in each method on r²SCAN's structures. ", "fs": 64.8, "depth_Å": 2.16, "nearest_atom": "Si", "distance_Å": 1.44, "r²SCAN_force_eV_per_Å": 54.3, "the_projectile's_kinetic_energy_eV": 19.74, "potential_energy_eV": {"r²SCAN": 23.48, "r²SCAN+rVV10": 23.24, "PBEsol": 22.18, "RPBE": 24.22}, "the_methods'_spread": "2.04 eV, which is 4% of the impact's energy"}, "afterwards": {"about": "The slab was relaxed in r²SCAN to forces of 0.06 eV/Å, which can leave a few tenths of an eV of strain. The lasting energy is that of this slab over the untouched slab's and the free projectile's. The other methods' are single points on r²SCAN's structures. One k-point couples the damage to its periodic images, so each method's value includes +0.85 eV, by which a shifted 2×2 mesh changes r²SCAN's on the same structures. Each atom's places are those of its periodic image that began nearest the first contact, which needn't be the one that was pushed.", "lasting_energy_eV (negative is downhill)": {"r²SCAN": 13.44, "r²SCAN+rVV10": 13.22, "PBEsol": 11.69, "RPBE": 12.32}, "methods_on_its_sign": "they agree", "starting_places_with_no_like_atom_within_1_Å": "3 Ge, 3 Si and 1 Cl", "the_projectile's_place": "6.23 5.43 -2.69", "the_furthest_moves_of_over_1_Å": ["Si from -5.18 -5.69 -4.02 to -2.33 -2.86 -6.48", "Si from 4.55 4.01 -2.58 to 5.67 8.31 -1.04", "Ge from -5.25 -2.86 -1.22 to -4.68 -3.49 2.25", "Ge from -3.82 -4.33 -2.55 to -3.52 -3.83 -0.10", "Cl from -6.60 -4.28 1.93 to -7.26 -5.16 1.05", "Ge from 3.10 5.47 -1.28 to 3.39 4.41 -1.88", "Si from -7.06 -3.79 0.00 to -6.73 -3.15 0.80"]}, "starting_structure": {"about": "36 atoms at and beneath the first contact, relaxed in r²SCAN. All places are in Cartesian Å, with x and y from the aim, and z from the host's top. The line of flight crosses x = y = 0 at z = 4.03.", "cell": [[11.067, 11.067, 0.0], [-11.067, 11.067, 0.0], [0.0, 0.0, 25.2]], "r²SCAN_gap_on_these_k-points_eV": 1.31, "atoms": ["Cl 1.72 4.09 2.04", "Cl -3.80 -1.42 2.00", "Cl -3.83 3.93 2.00", "Cl 1.71 -1.51 1.97", "Cl -1.05 1.18 1.90", "Cl -0.99 -4.20 1.90", "Cl 4.50 1.31 1.85", "Si 4.00 -3.79 0.00", "Ge 1.21 4.57 -0.01", "Si -1.53 1.69 -0.02", "Si -0.51 -4.72 -0.02", "Ge -3.28 3.43 -0.04", "Ge -4.30 -0.94 -0.06", "Ge 2.27 -2.04 -0.06", "Si 5.00 0.79 -0.07", "Si -6.07 0.79 -0.07", "Ge 0.28 2.66 -1.21", "Ge -2.33 5.34 -1.21", "Ge -5.25 -2.86 -1.22", "Si 3.22 -0.19 -1.25", "Si -2.45 -0.05 -1.30", "Si 0.42 -2.97 -1.30", "Si -5.11 2.54 -1.32", "Si -1.01 -1.51 -2.51", "Ge 1.79 1.24 -2.53", "Si -3.78 1.24 -2.77", "Si 1.73 -4.28 -2.77", "Ge -1.01 4.02 -2.78", "Ge 4.51 -1.50 -2.78", "Si 3.17 2.65 -3.93", "Ge -2.39 -2.90 -3.93", "Ge 0.36 -0.15 -3.99", "Ge 3.11 -2.92 -4.16", "Ge -2.43 2.63 -4.16", "Si -1.00 1.23 -5.43", "Si 1.71 -1.52 -5.46"]}, "run_times": ["r²SCAN relaxation in VASP (160 atoms): 1,441 s on 32 vCPUs (AMD EPYC).", "single points of a free atom or molecule in VASP, in several spin states (r²SCAN) (1 atoms): 32 s on 16 vCPUs (AMD EPYC).", "a leg of a r²SCAN trajectory in VASP, 7 runs (161 atoms): 7,316 to 7,629 s each on 32 vCPUs (AMD EPYC, Intel Xeon).", "single points in VASP (r²SCAN, r²SCAN+rVV10, PBEsol, RPBE), 3 runs (160 to 161 atoms): 435 to 1,695 s each on 32 vCPUs (AMD EPYC).", "single points of a free atom or molecule in VASP, in several spin states (r²SCAN, r²SCAN+rVV10, PBEsol, RPBE) (1 atoms): 54 s on 16 vCPUs (AMD EPYC).", "r²SCAN relaxation in VASP, after an impact (161 atoms): 8,624 s on 32 vCPUs (AMD EPYC).", "single point in VASP (r²SCAN), 2 runs (160 to 161 atoms): 994 to 2,011 s each on 32 vCPUs (Intel Xeon).", "r²SCAN single point in VASP, with Bader's charges by critic2 (160 atoms): 455 s on 32 vCPUs (AMD EPYC)."]}